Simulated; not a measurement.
{"material": "P4₂/nmc Zn₃P₂(101) on P-3m1 La₂O₃(0001)", "family": "junctions of semiconductors and insulators", "design": {"substrate": "La2O3", "film": "Zn3P2", "fit": 1}, "method": "One abrupt interface between two stoichiometric slabs in vacuum, at 0 K, with the film strained to the substrate. Indices are on the axes of each space group's standard setting. Each crystal was relaxed beforehand in r²SCAN+rVV10 in VASP. The learned potential PET-MAD ranked its faces and endings, and with D3 chose the arrangement, and but for magnetic metals and some other magnets set the film's thinning and inner displacements and each slab's far face, which DFT holds as they are. r²SCAN+rVV10 in our DFT code (PAW, 480 eV, dipole correction) relaxed up to 6 Å on each side of the interface, and the same atoms of each slab alone, for up to three pairs of endings. The values are those of the pair with the highest work of separation less the cost of its two cuts, which is the potential's less what the bare slabs gain in DFT. Band edges are those of the unstrained bulk crystals in HSE06, plus any spin–orbit shift from r²SCAN in VASP, lined up by the atoms' potentials in each slab's middle, and followed to the interface along any field there.", "check_against_measurements": {"summary": "The valence offsets were compared with published measurements on 103 pairs, whatever face was measured, and the conduction offsets on 40, many of them derived from measured gaps. They were 0.91 and 0.93 eV off (root mean square). Half of the valence offsets were within 0.38 eV, but 19 missed by over 1 eV, and the worst by 3.9 eV. Sorted afterwards, those with a face that is said to be made neutral by a partly filled plane, or with a warning of a field, did no better than predicting no change, and those with a gap of over 6 eV were about 1.2 eV off. The work and the dipole are unchecked. About a fifth of the library was added after this comparison: most of its magnets, ordered alloys and semimetals, every crystal of over 24 atoms, and those with Pr, Nd or a noble gas.", "properties": {"valence offset": {"bar": "missed, with a mean error in a change of 0.92 eV, against a bar of 0.35 and 1.76 for predicting no change", "least_change_taken_as_resolved": "0.95 eV"}, "conduction offset": {"bar": "missed, with a mean error in a change of 0.70 eV, against a bar of 0.35 and 1.42 for predicting no change", "least_change_taken_as_resolved": "0.95 eV"}}}, "warnings": ["Only those faces of Zn₃P₂ that have small cells were tried, so it may have one of lower energy.", "Nothing tests how far the two crystals would react in time, or whether this interface could be grown. Other faces, endings or oxygen contents can give very different values."], "substrate": {"formula": "La2O3", "space_group": "P-3m1", "lattice_lengths_A": [3.924, 3.924, 6.077], "face": "(0001)", "cells_in_the_ending": 1, "outer_planes_before_relaxing": "O, La at 0.7 Å, O at 2.1 Å", "on_the_relaxed_bare_face": "each element's outermost atom lies at a depth of 0.0 Å for O and 0.6 Å for La", "hse06_gap_eV": 5.27, "r2scan_rvv10_gap_without_spin_orbit_coupling_eV": 4.18, "spin_orbit_coupling_included": true, "bare_ionisation_energy_eV": 6.37, "bare_electron_affinity_eV": 1.09}, "film": {"formula": "Zn3P2", "space_group": "P4_2/nmc", "lattice_lengths_A": [7.996, 7.996, 11.306], "face": "(101)", "cells_in_the_ending": 1, "outer_planes_before_relaxing": "Zn₃, Zn₄ at 0.4 Å, P₈ at 1.0 Å, Zn₅ at 1.9 Å", "on_the_relaxed_bare_face": "each element's outermost atom lies at a depth of 0.0 Å for Zn and 0.5 Å for P", "note": "The lattice lengths are the unstrained crystal's, and the bare levels the strained film's.", "hse06_gap_eV": 1.17, "r2scan_rvv10_gap_without_spin_orbit_coupling_eV": 0.67, "spin_orbit_coupling_included": true, "bare_ionisation_energy_eV": 4.73, "bare_electron_affinity_eV": 3.55}, "fit": "1 cell of Zn₃P₂(101) on 8 of La₂O₃(0001), with [010] along [11-20], in 106.7 Å² and 280 atoms; the film is strained by −1.8% and −1.8% in the plane and +1.2% along its normal", "values": {"valence_offset_eV": 3.07, "conduction_offset_eV": -1.04, "work_of_separation_J_per_m2": 1.28, "shortest_distance_across_A": 2.0, "interface_dipole_eV": 1.42, "alignment": "straddling (type I), with the lower conduction edge in Zn₃P₂ and the higher valence edge in Zn₃P₂"}, "standard_errors": {}, "definitions": {"valence_offset_eV": "The film's valence edge less the substrate's.", "conduction_offset_eV": "The film's conduction edge less the substrate's.", "work_of_separation_J_per_m2": "The energy to part the interface into two relaxed slabs, with the film still strained.", "shortest_distance_across_A": "The shortest distance between an atom of the substrate and one of the film.", "interface_dipole_eV": "How far joining raises the film's levels against the substrate's, from where a common vacuum level puts them."}, "search": ["the learned potential PET-MAD, with D3's dispersion, relaxed 32 placings of 2 pairs of endings, and has a work of separation of 1.46 J/m² for this one", "La₂O₃ ends, before relaxing and in one cell of its face, in O, La at 0.7 Å, O at 2.1 Å", "Zn₃P₂ ends, before relaxing and in one cell of its face, in Zn₃, Zn₄ at 0.4 Å, P₈ at 1.0 Å, Zn₅ at 1.9 Å"], "other_endings": ["in the same DFT with Zn₃P₂ ending in Zn₅, P₈ at 1.0 Å, Zn₄ at 1.6 Å, Zn₃ at 1.9 Å, which ranks 0.12 J/m² behind: valence offset +2.97 eV, conduction offset −1.13 eV, dipole +1.19 eV and work of separation 1.17 J/m², with a bare ionisation energy of 4.59 eV for Zn₃P₂ and Zn–O nearest across (its joined cell's furthest atom, of Zn, moved 0.62 Å)"], "bonding": "shortest distance across 2.00 Å (Zn–O, the film's atom first); contacts within 1.17 times their covalent radii and 0.7 Å of both atoms' shortest: Zn–O 6.6 per nm² at 2.00–2.09 Å, P–La 7.5 per nm² at 3.14–3.32 Å", "structure": {"cell_A": [[7.848, 0.0, 0.0], [0.0, 13.593, 0.0], [0.0, 0.0, 56.0]], "symbols": "O La O La O O La O La O O La O La O O La O La O O La O La O O La O La O O La O La O O La O La O O La O La O O La O La O O La O La O O La O La O O La O La O O La O La O O La O La O O La O La O O La O La O O La O La O O La O La O O La O La O O La O La O O La O La O O La O La O O La O La O Zn Zn Zn Zn Zn Zn Zn P P P P P P P P Zn Zn Zn Zn Zn Zn Zn Zn Zn Zn P P P P P P P P Zn Zn Zn Zn Zn Zn Zn Zn Zn Zn Zn Zn Zn Zn P P P P P P P P Zn Zn Zn Zn Zn Zn Zn Zn Zn Zn P P P P P P P P Zn Zn Zn Zn Zn Zn Zn Zn Zn Zn Zn Zn Zn Zn P P P P P P P P Zn Zn Zn Zn Zn Zn Zn Zn Zn Zn P P P P P P P P Zn Zn Zn Zn Zn Zn Zn Zn Zn Zn Zn Zn Zn Zn P P P P P P P P Zn Zn Zn Zn Zn Zn Zn Zn Zn Zn P P P P P P P P Zn Zn Zn Zn Zn Zn Zn", "substrate_atoms": 120, "positions_from_the_learned_potential_A": [[7.85, 2.26, 6.56], [1.96, 1.13, 7.18], [0.0, 0.01, 8.72], [7.85, 2.26, 10.21], [1.96, 1.13, 10.89], [-0.0, 2.27, 12.65], [1.96, 1.13, 13.31], [0.0, 0.0, 14.8], [-0.0, 2.27, 16.29], [1.96, 1.13, 16.95], [0.0, 2.26, 18.73], [1.96, 1.14, 19.37], [0.02, 0.03, 20.94], [7.84, 2.25, 22.39], [1.96, 1.15, 23.07], [3.92, 2.26, 6.56], [5.88, 1.13, 7.18], [3.93, 0.01, 8.72], [3.92, 2.26, 10.21], [5.89, 1.13, 10.89], [3.92, 2.27, 12.65], [5.89, 1.13, 13.31], [3.92, -0.0, 14.8], [3.92, 2.27, 16.29], [5.89, 1.13, 16.95], [3.92, 2.26, 18.73], [5.89, 1.15, 19.37], [3.9, 0.02, 20.94], [3.92, 2.26, 22.38], [5.88, 1.13, 23.03], [1.96, 5.66, 6.56], [3.92, 4.53, 7.18], [1.96, 3.4, 8.72], [1.96, 5.66, 10.21], [3.93, 4.53, 10.89], [1.96, 5.66, 12.65], [3.92, 4.53, 13.31], [1.96, 3.4, 14.8], [1.96, 5.66, 16.29], [3.92, 4.53, 16.95], [1.96, 5.65, 18.71], [3.92, 4.53, 19.37], [1.97, 3.4, 20.93], [1.96, 5.65, 22.31], [3.92, 4.53, 23.02], [7.85, 9.06, 6.56], [1.96, 7.92, 7.18], [0.0, 6.8, 8.72], [7.85, 9.06, 10.21], [1.96, 7.93, 10.89], [-0.0, 9.06, 12.65], [1.96, 7.93, 13.31], [-0.0, 6.8, 14.8], [-0.0, 9.06, 16.29], [1.96, 7.93, 16.95], [7.83, 9.06, 18.75], [1.96, 7.91, 19.39], [0.08, 6.72, 20.85], [7.82, 9.09, 22.38], [1.96, 7.93, 22.94], [5.88, 5.66, 6.56], [7.85, 4.53, 7.18], [5.89, 3.4, 8.72], [5.88, 5.66, 10.21], [0.0, 4.53, 10.89], [5.89, 5.66, 12.65], [7.85, 4.53, 13.31], [5.89, 3.4, 14.8], [5.89, 5.66, 16.29], [7.85, 4.53, 16.95], [5.89, 5.67, 18.74], [0.0, 4.54, 19.37], [5.88, 3.36, 20.92], [5.88, 5.69, 22.38], [7.85, 4.53, 23.02], [3.92, 9.06, 6.56], [5.88, 7.92, 7.18], [3.93, 6.8, 8.72], [3.92, 9.06, 10.21], [5.89, 7.93, 10.89], [3.92, 9.06, 12.65], [5.89, 7.93, 13.31], [3.92, 6.8, 14.8], [3.92, 9.06, 16.29], [5.89, 7.93, 16.95], [3.94, 9.06, 18.76], [5.88, 7.92, 19.4], [3.85, 6.72, 20.87], [3.96, 9.07, 22.38], [5.89, 7.93, 22.72], [1.96, 12.46, 6.56], [3.92, 11.32, 7.18], [1.96, 10.2, 8.72], [1.96, 12.46, 10.21], [3.93, 11.33, 10.89], [1.96, 12.46, 12.65], [3.92, 11.33, 13.31], [1.96, 10.2, 14.8], [1.96, 12.46, 16.29], [3.92, 11.33, 16.95], [1.96, 12.47, 18.73], [3.92, 11.33, 19.38], [1.95, 10.26, 20.91], [1.96, 12.47, 22.37], [3.92, 11.34, 23.03], [5.88, 12.46, 6.56], [7.85, 11.32, 7.18], [5.89, 10.2, 8.72], [5.88, 12.46, 10.21], [0.0, 11.33, 10.89], [5.89, 12.46, 12.65], [7.85, 11.33, 13.31], [5.89, 10.2, 14.8], [5.89, 12.46, 16.29], [7.85, 11.33, 16.95], [5.89, 12.48, 18.73], [7.85, 11.33, 19.38], [5.89, 10.32, 20.91], [5.88, 12.46, 22.37], [0.0, 11.35, 23.04], [5.89, 1.18, 49.44], [3.99, 4.56, 49.19], [7.77, 4.57, 49.18], [7.81, 11.26, 49.03], [3.96, 11.27, 49.03], [1.96, 8.03, 49.05], [5.88, 7.87, 48.94], [1.96, 10.28, 48.8], [3.86, 6.81, 48.82], [3.99, 13.59, 48.86], [7.78, 13.59, 48.87], [0.05, 6.81, 48.81], [1.95, 3.4, 48.91], [5.89, 10.15, 48.79], [5.88, 3.37, 48.95], [1.96, 12.88, 47.78], [1.96, 5.39, 47.63], [0.5, 1.95, 47.69], [3.43, 1.96, 47.69], [5.89, 12.85, 47.57], [1.96, 9.99, 46.46], [5.89, 3.55, 46.59], [7.61, 6.94, 46.44], [4.16, 6.94, 46.45], [5.88, 9.96, 46.44], [1.96, 5.76, 45.39], [5.88, 5.63, 45.52], [1.96, 12.5, 45.46], [3.95, 2.33, 45.44], [3.91, 9.08, 45.43], [0.01, 9.08, 45.43], [7.81, 2.33, 45.44], [5.88, 12.43, 45.31], [1.96, 1.16, 44.89], [5.88, 1.11, 44.85], [0.02, 11.48, 44.74], [3.9, 11.48, 44.74], [3.68, 4.49, 44.55], [0.24, 4.49, 44.54], [1.95, 7.83, 44.44], [5.89, 5.78, 43.17], [4.17, 9.11, 43.07], [7.6, 9.12, 43.07], [7.83, 2.12, 42.87], [3.95, 2.12, 42.88], [1.97, 12.52, 42.72], [5.88, 12.46, 42.62], [1.96, 1.18, 42.2], [3.91, 11.29, 42.18], [3.94, 4.52, 42.16], [7.83, 4.52, 42.16], [0.02, 11.3, 42.18], [1.96, 7.96, 42.11], [5.88, 1.13, 42.14], [5.89, 7.84, 42.15], [1.96, 3.64, 41.21], [1.96, 10.05, 41.15], [0.25, 6.66, 41.19], [3.68, 6.66, 41.2], [5.88, 3.62, 41.15], [1.96, 0.92, 39.86], [7.6, 11.48, 39.82], [4.17, 11.47, 39.82], [5.89, 8.1, 39.85], [5.88, 0.9, 39.8], [1.96, 10.3, 38.85], [5.88, 10.19, 38.89], [1.96, 3.41, 38.87], [3.94, 6.84, 38.83], [3.91, 0.01, 38.85], [0.01, 0.02, 38.85], [7.83, 6.84, 38.83], [5.88, 3.36, 38.81], [1.96, 5.68, 38.39], [5.88, 5.62, 38.29], [0.02, 2.42, 38.14], [3.9, 2.42, 38.13], [3.68, 9.02, 37.94], [0.24, 9.02, 37.94], [1.95, 12.37, 37.83], [5.89, 10.31, 36.57], [4.17, 0.05, 36.47], [7.6, 0.06, 36.47], [7.83, 6.65, 36.27], [3.95, 6.65, 36.28], [1.97, 3.46, 36.11], [5.88, 3.4, 36.02], [1.96, 5.72, 35.59], [3.91, 2.23, 35.58], [3.94, 9.06, 35.56], [7.83, 9.06, 35.56], [0.02, 2.24, 35.58], [1.96, 12.49, 35.51], [5.88, 5.67, 35.54], [5.89, 12.37, 35.55], [1.96, 8.17, 34.6], [1.96, 0.99, 34.54], [0.25, 11.19, 34.59], [3.68, 11.2, 34.6], [5.88, 8.15, 34.54], [1.96, 5.45, 33.25], [5.89, 12.63, 33.25], [7.6, 2.41, 33.21], [4.17, 2.41, 33.21], [5.88, 5.44, 33.2], [1.96, 1.24, 32.24], [5.88, 1.13, 32.28], [1.96, 7.94, 32.26], [3.94, 11.38, 32.23], [3.91, 4.54, 32.24], [0.01, 4.55, 32.24], [7.83, 11.38, 32.22], [5.88, 7.89, 32.21], [1.96, 10.21, 31.78], [5.88, 10.15, 31.68], [0.02, 6.95, 31.53], [3.9, 6.95, 31.53], [3.68, 13.55, 31.34], [0.24, 13.55, 31.33], [1.95, 3.3, 31.23], [5.89, 1.25, 29.96], [4.17, 4.58, 29.86], [7.6, 4.59, 29.86], [7.81, 11.2, 29.66], [3.97, 11.2, 29.66], [1.96, 8.0, 29.52], [5.88, 7.93, 29.49], [1.97, 10.26, 29.05], [3.9, 6.76, 28.99], [3.94, 0.01, 28.99], [7.84, 0.0, 28.98], [0.02, 6.77, 28.99], [1.96, 3.42, 28.92], [5.89, 10.18, 28.94], [5.89, 3.32, 28.96], [1.97, 12.74, 27.99], [1.96, 5.51, 27.95], [0.25, 2.12, 27.97], [3.67, 2.13, 27.98], [5.89, 12.73, 27.96], [1.97, 9.97, 26.73], [7.47, 7.04, 26.67], [4.31, 7.04, 26.68], [5.89, 3.63, 26.67], [5.89, 9.96, 26.59], [1.96, 5.72, 25.65], [5.88, 5.71, 25.56], [1.97, 12.48, 25.69], [3.95, 2.26, 25.67], [3.91, 9.08, 25.61], [0.03, 9.08, 25.62], [7.82, 2.26, 25.66], [5.89, 12.43, 25.67], [1.96, 1.15, 25.12], [5.88, 1.09, 25.08], [0.02, 11.44, 25.05], [3.91, 11.44, 25.05], [3.82, 4.49, 25.02], [0.1, 4.49, 25.01], [1.97, 7.89, 24.91]], "relaxed_positions_A": [[7.85, 2.26, 6.56], [1.96, 1.13, 7.18], [0.0, 0.01, 8.72], [7.85, 2.26, 10.21], [1.96, 1.13, 10.89], [0.0, 2.27, 12.65], [1.96, 1.13, 13.31], [0.0, 0.0, 14.8], [0.0, 2.27, 16.29], [1.96, 1.13, 16.95], [-0.0, 2.26, 18.73], [1.96, 1.13, 19.39], [0.02, 0.01, 20.92], [7.85, 2.25, 22.4], [1.96, 1.14, 23.02], [3.92, 2.26, 6.56], [5.88, 1.13, 7.18], [3.93, 0.01, 8.72], [3.92, 2.26, 10.21], [5.89, 1.13, 10.89], [3.92, 2.27, 12.65], [5.89, 1.13, 13.31], [3.92, 0.0, 14.8], [3.92, 2.27, 16.29], [5.89, 1.13, 16.95], [3.92, 2.26, 18.73], [5.89, 1.14, 19.39], [3.91, 0.01, 20.92], [3.92, 2.25, 22.4], [5.89, 1.13, 22.98], [1.96, 5.66, 6.56], [3.92, 4.53, 7.18], [1.96, 3.4, 8.72], [1.96, 5.66, 10.21], [3.93, 4.53, 10.89], [1.96, 5.66, 12.65], [3.92, 4.53, 13.31], [1.96, 3.4, 14.8], [1.96, 5.66, 16.29], [3.92, 4.53, 16.95], [1.96, 5.64, 18.69], [3.92, 4.54, 19.39], [1.96, 3.39, 20.91], [1.96, 5.65, 22.33], [3.92, 4.52, 22.99], [7.85, 9.06, 6.56], [1.96, 7.92, 7.18], [0.0, 6.8, 8.72], [7.85, 9.06, 10.21], [1.96, 7.93, 10.89], [0.0, 9.06, 12.65], [1.96, 7.93, 13.31], [0.0, 6.8, 14.8], [0.0, 9.06, 16.29], [1.96, 7.93, 16.95], [7.83, 9.06, 18.77], [1.96, 7.9, 19.4], [0.13, 6.69, 20.83], [7.84, 9.09, 22.39], [1.96, 7.93, 22.93], [5.88, 5.66, 6.56], [7.85, 4.53, 7.18], [5.89, 3.4, 8.72], [5.88, 5.66, 10.21], [0.0, 4.53, 10.89], [5.89, 5.66, 12.65], [7.85, 4.53, 13.31], [5.89, 3.4, 14.8], [5.89, 5.66, 16.29], [7.85, 4.53, 16.95], [5.89, 5.68, 18.75], [0.01, 4.54, 19.39], [5.88, 3.39, 20.91], [5.88, 5.66, 22.38], [7.85, 4.52, 22.99], [3.92, 9.06, 6.56], [5.88, 7.92, 7.18], [3.93, 6.8, 8.72], [3.92, 9.06, 10.21], [5.89, 7.93, 10.89], [3.92, 9.06, 12.65], [5.89, 7.93, 13.31], [3.92, 6.8, 14.8], [3.92, 9.06, 16.29], [5.89, 7.93, 16.95], [3.94, 9.06, 18.77], [5.89, 7.92, 19.44], [3.8, 6.69, 20.83], [3.93, 9.09, 22.39], [5.89, 7.93, 22.46], [1.96, 12.46, 6.56], [3.92, 11.32, 7.18], [1.96, 10.2, 8.72], [1.96, 12.46, 10.21], [3.93, 11.33, 10.89], [1.96, 12.46, 12.65], [3.92, 11.33, 13.31], [1.96, 10.2, 14.8], [1.96, 12.46, 16.29], [3.92, 11.33, 16.95], [1.96, 12.47, 18.73], [3.93, 11.34, 19.39], [1.96, 10.24, 20.91], [1.96, 12.47, 22.4], [3.92, 11.34, 23.0], [5.88, 12.46, 6.56], [7.85, 11.32, 7.18], [5.89, 10.2, 8.72], [5.88, 12.46, 10.21], [0.0, 11.33, 10.89], [5.89, 12.46, 12.65], [7.85, 11.33, 13.31], [5.89, 10.2, 14.8], [5.89, 12.46, 16.29], [7.85, 11.33, 16.95], [5.89, 12.49, 18.72], [7.84, 11.33, 19.39], [5.89, 10.38, 20.88], [5.89, 12.46, 22.39], [0.01, 11.34, 23.0], [5.89, 1.19, 49.45], [3.99, 4.57, 49.2], [7.77, 4.58, 49.19], [7.81, 11.27, 49.04], [3.96, 11.27, 49.04], [1.96, 8.04, 49.06], [5.88, 7.88, 48.95], [1.97, 10.28, 48.81], [3.87, 6.82, 48.83], [3.99, 13.6, 48.87], [7.79, 13.6, 48.88], [0.05, 6.82, 48.82], [1.96, 3.41, 48.92], [5.89, 10.16, 48.8], [5.88, 3.38, 48.96], [1.96, 12.89, 47.79], [1.96, 5.4, 47.64], [0.5, 1.96, 47.7], [3.43, 1.97, 47.7], [5.89, 12.86, 47.58], [1.96, 10.0, 46.47], [5.89, 3.56, 46.6], [7.61, 6.95, 46.45], [4.16, 6.95, 46.46], [5.88, 9.97, 46.45], [1.96, 5.77, 45.4], [5.88, 5.64, 45.53], [1.96, 12.51, 45.47], [3.95, 2.34, 45.45], [3.91, 9.08, 45.44], [0.01, 9.09, 45.44], [7.81, 2.34, 45.45], [5.88, 12.44, 45.32], [1.96, 1.17, 44.9], [5.88, 1.12, 44.85], [0.02, 11.49, 44.75], [3.9, 11.49, 44.75], [3.68, 4.5, 44.56], [0.24, 4.49, 44.55], [1.95, 7.84, 44.45], [5.89, 5.78, 43.18], [4.17, 9.12, 43.08], [7.6, 9.13, 43.08], [7.83, 2.13, 42.88], [3.95, 2.13, 42.89], [1.97, 12.53, 42.73], [5.89, 12.47, 42.63], [1.97, 1.19, 42.21], [3.91, 11.3, 42.19], [3.94, 4.53, 42.17], [7.83, 4.53, 42.17], [0.02, 11.31, 42.19], [1.96, 7.97, 42.12], [5.89, 1.14, 42.15], [5.89, 7.85, 42.16], [1.96, 3.65, 41.22], [1.96, 10.06, 41.16], [0.25, 6.67, 41.2], [3.68, 6.67, 41.21], [5.88, 3.63, 41.16], [1.97, 0.93, 39.87], [7.6, 11.49, 39.83], [4.17, 11.48, 39.83], [5.89, 8.11, 39.86], [5.88, 0.91, 39.81], [1.96, 10.31, 38.86], [5.89, 10.2, 38.9], [1.96, 3.42, 38.88], [3.94, 6.85, 38.84], [3.91, 0.02, 38.86], [0.01, 0.03, 38.86], [7.83, 6.85, 38.84], [5.88, 3.37, 38.82], [1.96, 5.69, 38.4], [5.88, 5.63, 38.3], [0.02, 2.43, 38.15], [3.9, 2.43, 38.14], [3.68, 9.03, 37.95], [0.24, 9.03, 37.95], [1.95, 12.38, 37.84], [5.89, 10.32, 36.58], [4.17, 0.06, 36.48], [7.6, 0.07, 36.48], [7.83, 6.66, 36.28], [3.95, 6.66, 36.28], [1.97, 3.47, 36.12], [5.89, 3.41, 36.03], [1.97, 5.72, 35.6], [3.91, 2.24, 35.59], [3.94, 9.07, 35.57], [7.83, 9.07, 35.57], [0.02, 2.25, 35.59], [1.96, 12.5, 35.52], [5.89, 5.68, 35.55], [5.89, 12.38, 35.56], [1.96, 8.18, 34.61], [1.96, 0.99, 34.55], [0.25, 11.2, 34.6], [3.68, 11.21, 34.61], [5.88, 8.16, 34.55], [1.97, 5.46, 33.26], [5.89, 12.64, 33.26], [7.6, 2.42, 33.22], [4.17, 2.42, 33.22], [5.88, 5.44, 33.2], [1.96, 1.25, 32.25], [5.89, 1.13, 32.29], [1.96, 7.95, 32.27], [3.94, 11.39, 32.24], [3.91, 4.55, 32.25], [0.01, 4.56, 32.25], [7.83, 11.39, 32.23], [5.88, 7.9, 32.22], [1.96, 10.22, 31.79], [5.88, 10.16, 31.69], [0.02, 6.96, 31.54], [3.9, 6.96, 31.54], [3.68, 13.56, 31.35], [0.24, 13.56, 31.34], [1.95, 3.31, 31.24], [5.89, 1.26, 29.97], [4.17, 4.59, 29.87], [7.6, 4.6, 29.87], [7.83, 11.18, 29.66], [3.95, 11.19, 29.66], [1.96, 7.99, 29.52], [5.88, 7.95, 29.52], [1.96, 10.24, 29.01], [3.91, 6.77, 28.98], [3.93, 0.01, 28.98], [7.85, 0.01, 28.98], [0.01, 6.78, 28.98], [1.96, 3.43, 28.92], [5.89, 10.19, 28.94], [5.89, 3.33, 28.96], [1.96, 12.74, 27.98], [1.96, 5.52, 27.96], [0.25, 2.13, 27.97], [3.67, 2.13, 27.97], [5.88, 12.75, 27.96], [1.96, 9.95, 26.69], [7.45, 7.05, 26.68], [4.33, 7.05, 26.68], [5.89, 3.64, 26.67], [5.89, 9.97, 26.6], [1.96, 5.71, 25.64], [5.89, 5.71, 25.52], [1.96, 12.48, 25.66], [3.94, 2.26, 25.64], [3.93, 9.07, 25.56], [-0.0, 9.07, 25.56], [7.83, 2.26, 25.64], [5.89, 12.44, 25.66], [1.96, 1.15, 25.1], [5.89, 1.1, 25.07], [0.01, 11.45, 25.05], [3.91, 11.45, 25.05], [3.82, 4.49, 25.02], [0.1, 4.49, 25.02], [1.96, 7.88, 24.93]], "largest_force_eV_per_A": 0.052}, "run_times": ["structure search with the learned potential PET-MAD and D3 (280 atoms): 816 s on 16 vCPUs (AMD EPYC).", "r²SCAN+rVV10 potentials and edges of a bulk crystal in our DFT code, 2 runs (5 to 40 atoms): 6 to 21 s each on 16 vCPUs (AMD EPYC).", "HSE06 band edges of a bulk crystal in our DFT code (5 atoms): 7 s on 16 vCPUs (AMD EPYC).", "HSE06 band edges of a bulk crystal in our DFT code (40 atoms): 12 s on 60 vCPUs (AMD EPYC).", "r²SCAN+rVV10 relaxation of a slab in our DFT code, 5 runs (120 to 280 atoms): 68 to 2,860 s each on 16 vCPUs (Intel Xeon).", "r²SCAN+rVV10 single point of a slab in our DFT code, 2 runs (280 atoms): 409 to 457 s each on 60 vCPUs (Intel Xeon).", "r²SCAN+rVV10 single point of a slab in our DFT code, 3 runs (120 to 160 atoms): 91 to 156 s each on 16 vCPUs (AMD EPYC, Intel Xeon)."]}